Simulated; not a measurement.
{"material": "C2/m CuAl(11-2) on F-43m YNiSb(110)", "family": "metals on semiconductors and insulators", "design": {"substrate": "YNiSb", "film": "CuAl", "fit": 1}, "method": "One abrupt interface between two stoichiometric slabs in vacuum, at 0 K, with the film strained to the substrate. Indices are on the axes of each space group's standard setting. Each crystal was relaxed beforehand in r²SCAN+rVV10 in VASP. The learned potential PET-MAD ranked its faces and endings, and with D3 chose the arrangement, and but for magnetic metals and some other magnets set the film's thinning and inner displacements and each slab's far face, which DFT holds as they are. r²SCAN+rVV10 in our DFT code (PAW, 480 eV, dipole correction) relaxed up to 6 Å on each side of the interface, and the same atoms of each slab alone, for up to three pairs of endings. The values are those of the pair with the highest work of separation less the cost of its two cuts, which is the potential's less what the bare slabs gain in DFT. Band edges are those of the unstrained bulk crystals in HSE06, plus any spin–orbit shift from r²SCAN in VASP, lined up by the atoms' potentials in each slab's middle, and followed to the interface along any field there.", "check_against_measurements": {"summary": "The barriers were compared with published measurements on 249 pairs, whatever face was measured and with a pair's two barriers related by its measured gap, and were 0.45 eV off for electrons and 0.53 for holes (root mean square), with the largest misses on wide gaps. Their differences between two substrates under one metal beat predicting none, though for electrons only narrowly without the gaps of over 5 eV, but those between two metals on one substrate didn't: they were 0.44 eV off against 0.38, though 70% of those measured at 0.2 eV or more had the right sign. The works were compared with those of 62 pairs, mostly from liquid drops on ceramics or glass and then raised by 28% (the median by which the solid metals' calculated surface energies exceed their liquids' measured surface tensions), and were 0.76 J/m² too high on average, most of all on nitrides, SiC and diamond, and their differences were worse than predicting none (1.04 against 0.54 J/m²). The dipole is unchecked. Where two metals' barriers were calculated to differ by 0.65 eV or more, the measured difference was typically a third of that, so a ranking of metals is the calculation's, and may not hold in real contacts. The 25 electron barriers that were calculated at 0.6 eV or less, with 1.5 eV or more for holes, were 0.5 eV too low on average. About a fifth of the library was added after this comparison: most of its magnets, ordered alloys and semimetals, every crystal of over 24 atoms, and those with Pr, Nd or a noble gas. Eleven electron barriers with those metals, seven of them Cr's, were then 0.77 eV off, or 0.43 without Cr on BN, which was 2.2 eV too low. Three more were stopped unfinished.", "properties": {"electron barrier": {"bar": "missed, with an error in a change of substrate of 0.63 eV, against a bar of 0.40 and 1.31 for predicting no change", "least_change_taken_as_resolved": "0.65 eV"}, "hole barrier": {"bar": "missed, with an error in a change of substrate of 0.80 eV, against a bar of 0.40 and 1.71 for predicting no change", "least_change_taken_as_resolved": "0.8 eV"}}, "failed": {"a barrier's change between two metals on one substrate": "an error of 0.44 eV, against a bar of 0.40 and 0.38 for predicting no change", "work of separation": "an error in a change of 1.04 J/m², against a bar of 0.45 and 0.54 for predicting no change"}}, "known_limit": "Against measurements of liquid metals on crystals with a gap, this method's works of separation did worse than predicting no change. They are those of ideal, clean faces, and can be many times the measured ones, above all on diamond, SiC and nitrides. Our DFT code often warns that a k-mesh, which is shifted off Γ, lacks the crystal's symmetry. For 107 bulk crystals with that warning, the HSE06 gaps were within 0.1 eV of VASP's. Its effect on the slabs is untested.", "warnings": ["Nothing tests how far the two crystals would react in time, or whether this interface could be grown. Other faces, endings or oxygen contents can give very different values."], "substrate": {"formula": "YNiSb", "space_group": "F-43m", "lattice_lengths_A": [6.312, 6.312, 6.312], "face": "(110)", "cells_in_the_ending": 1, "outer_planes_before_relaxing": "YNiSb, YNiSb at 2.2 Å", "on_the_relaxed_bare_face": "each element's outermost atom lies at a depth of 0.0 Å for Sb, 0.1 Å for Y and 0.3 Å for Ni", "hse06_gap_eV": 0.4, "r2scan_rvv10_gap_without_spin_orbit_coupling_eV": 0.4, "spin_orbit_coupling_included": true, "bare_ionisation_energy_eV": 3.8, "bare_electron_affinity_eV": 3.4}, "film": {"formula": "CuAl", "space_group": "C2/m", "lattice_lengths_A": [11.932, 4.062, 6.834], "face": "(11-2)", "cells_in_the_ending": 1, "outer_planes_before_relaxing": "CuAl, CuAl₂ at 0.6 Å, CuAl at 0.9 Å, CuAl at 1.4 Å", "on_the_relaxed_bare_face": "each element's outermost atom lies at a depth of 0.0 Å for Cu and 0.2 Å for Al", "note": "The lattice lengths are the unstrained crystal's, and the bare levels the strained film's.", "bare_work_function_eV": 4.38}, "fit": "1 cell of CuAl(11-2) on 2 of YNiSb(110), with [1-10] along [001], in 56.3 Å² and 110 atoms; the film is strained by +4.6% and +0.1% in the plane and −1.5% along its normal", "values": {"electron_barrier_eV": 0.09, "hole_barrier_eV": 0.31, "work_of_separation_J_per_m2": 2.28, "shortest_distance_across_A": 2.39, "interface_dipole_eV": 0.89}, "standard_errors": {"work_of_separation_J_per_m2": 0.06, "electron_barrier_eV": 0.01, "hole_barrier_eV": 0.01, "interface_dipole_eV": 0.06, "shortest_distance_across_A": 0.01}, "definitions": {"electron_barrier_eV": "The substrate's conduction edge less the Fermi level.", "hole_barrier_eV": "The Fermi level less the substrate's valence edge.", "work_of_separation_J_per_m2": "The energy to part the interface into two relaxed slabs, with the film still strained.", "shortest_distance_across_A": "The shortest distance between an atom of the substrate and one of the film.", "interface_dipole_eV": "How far joining raises the film's levels against the substrate's, from where a common vacuum level puts them.", "standard_errors": "Rough allowances for tied endings, a field in a slab, charge in r²SCAN's bands or a semimetal's gap on the k-mesh. They aren't statistical, and leave out the method's own error."}, "search": ["the learned potential PET-MAD, with D3's dispersion, relaxed 48 placings of 3 pairs of endings, and has a work of separation of 2.45 J/m² for this one", "YNiSb ends, before relaxing and in one cell of its face, in YNiSb, YNiSb at 2.2 Å", "CuAl ends, before relaxing and in one cell of its face, in CuAl, CuAl₂ at 0.6 Å, CuAl at 0.9 Å, CuAl at 1.4 Å"], "other_endings": ["in the same DFT with CuAl ending in Cu, CuAl at 0.6 Å, CuAl₂ at 1.1 Å, CuAl at 1.5 Å, which ranks 0.03 J/m² behind: electron barrier 0.11 eV, hole barrier 0.29 eV, dipole +0.88 eV and work of separation 2.25 J/m², with a bare work function of 4.39 eV for CuAl and Al–Ni nearest across (its joined cell's furthest atom, of Cu, moved 2.19 Å; less sure, for a rearranged joined cell and a rearranged bare slab)", "in the same DFT with CuAl ending in Cu, Cu at 0.6 Å, CuAl at 1.1 Å, CuAl₂ at 1.7 Å, which ranks 0.03 J/m² behind: electron barrier 0.11 eV, hole barrier 0.29 eV, dipole +0.78 eV and work of separation 2.41 J/m², with a bare work function of 4.30 eV for CuAl and Al–Ni nearest across (its joined cell's furthest atom, of Cu, moved 1.09 Å)", "another pair of endings ties with the first, in this ranking or in the potential's alone, so its values could have come first"], "bonding": "shortest distance across 2.39 Å (Al–Ni, the film's atom first); contacts within 1.17 times their covalent radii and 0.7 Å of both atoms' shortest: Al–Ni 5.3 per nm² at 2.39–2.73 Å, Cu–Sb 3.5 per nm² at 2.53–2.78 Å, Cu–Ni 3.5 per nm² at 2.54–2.83 Å, Al–Sb 3.5 per nm² at 2.74–2.82 Å, Cu–Y 5.3 per nm² at 2.88–3.07 Å, Al–Y 7.1 per nm² at 3.23–3.25 Å", "structure": {"cell_A": [[0.0, 6.312, 0.0], [-8.927, 0.0, 0.0], [0.0, 0.0, 48.0]], "symbols": "Y Ni Sb Y Ni Sb Y Ni Sb Y Ni Sb Y Ni Sb Y Ni Sb Y Ni Sb Y Ni Sb Y Ni Sb Y Ni Sb Y Ni Sb Y Ni Sb Y Ni Sb Y Ni Sb Y Ni Sb Y Ni Sb Y Ni Sb Y Ni Sb Y Ni Sb Y Ni Sb Cu Cu Al Al Cu Al Cu Al Al Cu Cu Cu Al Al Cu Al Cu Al Al Cu Cu Cu Al Al Cu Al Cu Al Al Cu Cu Cu Al Al Cu Al Cu Al Al Cu Cu Cu Al Al Cu Al Cu Al Al Cu", "substrate_atoms": 60, "positions_from_the_learned_potential_A": [[-2.23, 3.2, 7.51], [-4.47, 1.51, 7.7], [-2.23, 0.06, 7.45], [-4.46, 6.31, 9.76], [-2.23, 4.71, 9.75], [-4.47, 3.17, 9.73], [-2.23, 3.16, 11.98], [-4.46, 1.58, 11.98], [-2.23, 0.0, 11.98], [-4.46, 0.0, 14.22], [-2.23, 4.73, 14.22], [-4.46, 3.16, 14.22], [-2.23, 3.16, 16.45], [-4.46, 1.58, 16.45], [-2.23, 0.0, 16.45], [-4.46, 0.0, 18.68], [-2.23, 4.73, 18.68], [-4.46, 3.16, 18.68], [-2.23, 3.16, 20.91], [-4.46, 1.58, 20.91], [-2.23, 0.0, 20.91], [-4.45, 6.3, 23.16], [-2.23, 4.74, 23.13], [-4.46, 3.15, 23.1], [-2.27, 3.19, 25.32], [-4.44, 1.54, 25.36], [-2.21, 0.02, 25.48], [-4.48, 0.08, 27.74], [-2.16, 4.78, 27.89], [-4.48, 3.25, 27.47], [-6.7, 3.2, 7.51], [-0.0, 1.51, 7.7], [-6.69, 0.06, 7.45], [-8.93, 6.31, 9.76], [-6.7, 4.71, 9.75], [-0.0, 3.17, 9.73], [-6.69, 3.16, 11.98], [-8.93, 1.58, 11.98], [-6.69, 0.0, 11.98], [0.0, 0.0, 14.22], [-6.69, 4.73, 14.22], [0.0, 3.16, 14.22], [-6.69, 3.16, 16.45], [0.0, 1.58, 16.45], [-6.69, 0.0, 16.45], [0.0, 0.0, 18.68], [-6.69, 4.73, 18.68], [0.0, 3.16, 18.68], [-6.69, 3.16, 20.91], [0.0, 1.58, 20.91], [-6.69, 0.0, 20.91], [-0.01, 6.3, 23.15], [-6.69, 4.75, 23.11], [-0.01, 3.15, 23.12], [-6.67, 3.13, 25.26], [-0.02, 1.58, 25.33], [-6.7, 0.0, 25.4], [-8.83, 0.27, 27.77], [-6.75, 4.69, 27.49], [-0.03, 3.39, 27.29], [-6.5, 0.87, 40.55], [-8.02, 5.29, 40.35], [-1.61, 5.89, 40.07], [-5.46, 5.06, 40.26], [-3.15, 4.0, 39.98], [-0.59, 3.46, 40.01], [-7.03, 3.1, 39.7], [-4.6, 2.03, 39.75], [-8.5, 1.04, 39.2], [-2.13, 1.83, 39.17], [-3.66, 6.12, 38.7], [-5.0, 4.02, 38.04], [-7.59, 4.75, 37.92], [-2.42, 4.06, 37.66], [-0.2, 2.7, 37.53], [-6.46, 2.18, 37.47], [-3.89, 1.83, 37.25], [-1.66, 0.47, 37.15], [-5.33, 6.01, 36.75], [-8.0, 0.52, 36.68], [-0.53, 4.76, 36.15], [-1.98, 2.69, 35.62], [-4.62, 3.48, 35.58], [-8.3, 2.73, 35.2], [-6.1, 1.36, 35.09], [-3.46, 0.94, 34.93], [-0.81, 0.51, 34.78], [-7.54, 5.45, 34.66], [-2.33, 4.69, 34.3], [-4.94, 5.49, 34.22], [-6.38, 3.44, 33.71], [-7.88, 1.37, 33.18], [-1.56, 2.17, 33.12], [-5.26, 1.42, 32.74], [-3.01, 0.03, 32.61], [-0.47, 5.93, 32.48], [-6.72, 5.53, 32.32], [-4.54, 4.13, 32.12], [-8.19, 3.42, 31.89], [-1.94, 4.15, 31.78], [-3.26, 2.07, 31.2], [-4.74, 0.07, 30.76], [-7.62, 0.86, 30.7], [-2.18, 0.01, 30.05], [-0.03, 5.03, 30.23], [-6.39, 4.89, 29.84], [-3.67, 4.27, 29.84], [-1.46, 2.85, 29.64], [-5.39, 2.32, 29.92], [-7.76, 2.88, 29.47]], "relaxed_positions_A": [[-2.23, 3.2, 7.51], [-4.47, 1.51, 7.7], [-2.23, 0.06, 7.45], [-4.46, 6.31, 9.76], [-2.23, 4.71, 9.75], [-4.47, 3.17, 9.73], [-2.23, 3.16, 11.98], [-4.46, 1.58, 11.98], [-2.23, 0.0, 11.98], [-4.46, 0.0, 14.22], [-2.23, 4.73, 14.22], [-4.46, 3.16, 14.22], [-2.23, 3.16, 16.45], [-4.46, 1.58, 16.45], [-2.23, 0.0, 16.45], [-4.46, 0.0, 18.68], [-2.23, 4.73, 18.68], [-4.46, 3.16, 18.68], [-2.23, 3.16, 20.91], [-4.46, 1.58, 20.91], [-2.23, 0.0, 20.91], [-4.45, 6.3, 23.17], [-2.23, 4.73, 23.15], [-4.45, 3.14, 23.11], [-2.27, 3.17, 25.35], [-4.45, 1.53, 25.36], [-2.21, 0.01, 25.49], [-4.49, 0.09, 27.76], [-2.16, 4.75, 27.9], [-4.48, 3.25, 27.46], [-6.7, 3.2, 7.51], [-0.0, 1.51, 7.7], [-6.69, 0.06, 7.45], [-8.93, 6.31, 9.76], [-6.7, 4.71, 9.75], [-0.0, 3.17, 9.73], [-6.69, 3.16, 11.98], [-8.93, 1.58, 11.98], [-6.69, 0.0, 11.98], [0.0, 0.0, 14.22], [-6.69, 4.73, 14.22], [0.0, 3.16, 14.22], [-6.69, 3.16, 16.45], [0.0, 1.58, 16.45], [-6.69, 0.0, 16.45], [0.0, 0.0, 18.68], [-6.69, 4.73, 18.68], [0.0, 3.16, 18.68], [-6.69, 3.16, 20.91], [0.0, 1.58, 20.91], [-6.69, 0.0, 20.91], [-0.01, 6.31, 23.16], [-6.69, 4.75, 23.13], [-0.02, 3.15, 23.13], [-6.67, 3.11, 25.26], [-0.02, 1.57, 25.37], [-6.7, -0.01, 25.42], [-8.81, 0.26, 27.84], [-6.72, 4.68, 27.51], [-0.01, 3.38, 27.32], [-6.5, 0.94, 40.68], [-8.02, 5.36, 40.47], [-1.61, 5.97, 40.2], [-5.46, 5.14, 40.38], [-3.15, 4.07, 40.11], [-0.59, 3.53, 40.13], [-7.03, 3.18, 39.82], [-4.6, 2.11, 39.87], [-8.5, 1.12, 39.33], [-2.13, 1.91, 39.29], [-3.66, 6.2, 38.83], [-5.0, 4.09, 38.16], [-7.59, 4.83, 38.05], [-2.42, 4.14, 37.78], [-0.2, 2.77, 37.65], [-6.46, 2.25, 37.6], [-3.89, 1.91, 37.37], [-1.66, 0.55, 37.28], [-5.33, 6.09, 36.87], [-8.0, 0.6, 36.81], [-0.53, 4.84, 36.27], [-1.98, 2.77, 35.74], [-4.62, 3.55, 35.7], [-8.3, 2.81, 35.33], [-6.1, 1.44, 35.21], [-3.46, 1.01, 35.06], [-0.81, 0.59, 34.9], [-7.54, 5.53, 34.79], [-2.35, 4.77, 34.4], [-4.95, 5.56, 34.3], [-6.39, 3.51, 33.8], [-7.88, 1.47, 33.27], [-1.58, 2.27, 33.24], [-5.26, 1.51, 32.84], [-3.03, 0.14, 32.69], [-0.49, 6.03, 32.58], [-6.73, 5.61, 32.39], [-4.57, 4.2, 32.18], [-8.22, 3.49, 31.96], [-1.96, 4.25, 31.86], [-3.27, 2.17, 31.26], [-4.75, 0.16, 30.81], [-7.61, 0.97, 30.78], [-2.2, 0.09, 30.07], [-0.04, 5.14, 30.34], [-6.41, 5.01, 29.85], [-3.68, 4.34, 29.89], [-1.46, 2.96, 29.7], [-5.38, 2.37, 29.89], [-7.78, 3.01, 29.54]], "largest_force_eV_per_A": 0.064}, "run_times": ["structure search with the learned potential PET-MAD and D3 (110 atoms): 258 s on 16 vCPUs (AMD EPYC).", "r²SCAN+rVV10 potentials and edges of a bulk crystal in our DFT code (3 atoms): 7 s on 16 vCPUs (Intel Xeon).", "HSE06 band edges of a bulk crystal in our DFT code (3 atoms): 7 s on 16 vCPUs (AMD EPYC).", "r²SCAN+rVV10 relaxation of a slab in our DFT code, 7 runs (50 to 110 atoms): 66 to 818 s each on 16 vCPUs (AMD EPYC, Intel Xeon).", "r²SCAN+rVV10 single point of a slab in our DFT code, 7 runs (50 to 110 atoms): 59 to 634 s each on 16 vCPUs (AMD EPYC, Intel Xeon)."]}